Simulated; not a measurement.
{"property": "migration barrier, by several methods", "host": "SnO2", "host_structure": "rutile", "defect": "vacancy of O", "charge": 2, "unpaired_electrons": 0, "definition": "One hop of an atom of O into the fully charged vacancy, over the second shortest distance between two sites of that element (in r²SCAN's perfect crystal, 2.92 Å), counted from the lower of its two ends. It had one elastic band, and no other path or form was sought, so it needn't be the barrier to long-range diffusion. That charge needn't be the stable one. This hop runs at 57° to the c axis, which lies along z.", "in_every_method": "The structures are r²SCAN's, in fixed supercells on the host's r²SCAN lattice, and the other methods' values are at those. A method shares the doubts of those that it builds on. There is no zero-point, thermal or spin–orbit term, and the two functionals have no added dispersion term. The supercells have no spin polarisation. A charged cell has a uniform background, and no correction, which would nearly cancel in a barrier.", "check_against_measurements": "The measured barriers were in cubic halides, LiH, MgO and SrTiO₃, and all but one were under 1 eV, so they say little of other oxides, nitrides or higher charges, whose errors may be several times as large.", "methods": [{"method": "r²SCAN", "program": "dft", "how": "Plane-wave PAW DFT at 520 eV, in 270 sites. The structures were relaxed with one mean-value k-point, and the value is from single points with 2×2×2 k-points.", "known_error": "It missed 18 measured barriers of vacancies in simple salts and oxides by 0.10 eV on average (at worst 0.34 too low).", "barrier_eV": 1.37, "energies_of_the_band's_images_as_relaxed_eV": [0.0, 0.3, 1.03, 1.37, 1.09, 0.5, 0.0]}, {"method": "HSE06", "program": "dft", "how": "r²SCAN's value, plus the change from r²SCAN to HSE06 in self-consistent single points, in 72 sites at 520 eV with 2×2×2 k-points.", "known_error": "It missed 18 measured barriers of vacancies in simple salts and oxides by 0.12 eV on average (at worst 0.38 too low).", "barrier_eV": 1.4}, {"method": "RPA+ on r²SCAN's orbitals", "program": "dft", "how": "r²SCAN's value, plus the change from r²SCAN to exact exchange with random-phase correlation and a local short-range correction, evaluated once on r²SCAN's orbitals. That is for the whole cell of 72 sites at 500 eV, without the cores' correlation, at the one k-point (½, ½, 0).", "known_error": "It missed 18 measured barriers of vacancies in simple salts and oxides by 0.09 eV on average (at worst 0.33 too low). Another k-point moved its change by up to 0.24 eV in a test with a small gap, and by 0.03 or less in four others.", "barrier_eV": 1.38, "each_run_with_its_scf": ["15.4 minutes on 32 vCPUs, with 19 GiB", "16.1 minutes on 32 vCPUs, with 19 GiB"]}, {"method": "RPA+ on HSE06's orbitals", "program": "dft", "how": "HSE06's value, plus the change from HSE06 to exact exchange with random-phase correlation and a local short-range correction, evaluated once on HSE06's orbitals. That is for the whole cell of 72 sites at 500 eV, without the cores' correlation, at the one k-point (½, ½, 0).", "known_error": "It missed 18 measured barriers of vacancies in simple salts and oxides by 0.09 eV on average (at worst 0.34 too low). Other k-points moved its change by up to 0.05 eV in five hops in Si and Ge.", "barrier_eV": 1.4, "each_run_with_its_scf": ["18.3 minutes on 32 vCPUs, with 27 GiB", "15.4 minutes on 32 vCPUs, with 27 GiB"]}, {"method": "CCSD(T) embedded in RPA+", "program": "dft", "how": "The value in RPA+ on HSE06's orbitals, plus the change when coupled cluster with singles, doubles and perturbative triples replaces it for 64 electrons on and around 3 O and 4 Sn, in the same cell and at the same k-point. It keeps about 8 to 11 virtual natural orbitals for each occupied one, with an MP2 correction for more. The rest of the crystal stays in RPA+.", "known_error": "It missed 18 measured barriers of vacancies in simple salts and oxides by 0.09 eV on average (at worst 0.34 too low). A larger region or more virtual orbitals moved it by up to 0.03 eV in five simple closed-shell hops.", "barrier_eV": 1.41, "each_run_with_its_scf_and_rpa": ["46.5 minutes on 32 vCPUs, with 39 GiB", "47.1 minutes on 32 vCPUs, with 38 GiB"]}], "warnings_in_those_runs": {"correlation_precision": "With these settings, the correlated method runs partly below double precision."}, "structures": {"about": "r²SCAN's places in the smaller cell, in Å, of the atoms near the change, at the minimum and then at the saddle, where like atoms are paired by nearness. A star marks CCSD(T)'s region.", "unit_cell_ang": [[0.0, 0.0, 3.2], [4.76, 0.0, 0.0], [0.0, 4.76, 0.0]], "supercell_ang": [[9.52, 0.0, 0.0], [0.0, 9.52, 0.0], [4.76, 4.76, 9.601]], "atoms": ["O* 0.00 0.00 0.00 → -0.42 1.17 -0.49", "Sn* 1.14 0.68 -1.54 → 1.16 0.84 -1.61", "Sn* 0.96 0.86 1.64 → 1.06 0.98 1.70", "Sn* -1.40 -1.56 0.05 → -1.54 -1.62 0.04", "Sn* -1.51 3.33 0.22 → -1.35 3.05 0.14", "O* 1.82 1.82 0.00 → 2.05 1.67 0.06", "O* -0.51 2.32 1.68 → -0.41 2.35 1.81", "O -2.78 1.75 0.04 → -2.95 1.79 0.08", "O -2.34 -0.66 -1.54 → -2.38 -0.67 -1.54", "O -2.32 -0.64 1.65 → -2.27 -0.57 1.61", "O -0.44 -2.46 -1.54 → -0.40 -2.36 -1.48", "O 0.00 0.00 -3.08 → 0.06 -0.01 -3.14", "O 2.43 -0.61 1.60 → 2.34 -0.65 1.58", "O -0.46 -2.48 1.64 → -0.43 -2.40 1.57", "O 2.52 -0.70 -1.54 → 2.41 -0.70 -1.52", "O 0.04 -0.07 3.23 → 0.08 -0.04 3.21"]}, "run_times": ["r²SCAN relaxation of the crystal, in the DFT code (6 atoms): 13 s on 16 vCPUs (AMD EPYC).", "r²SCAN relaxation, in the DFT code, 4 runs (71 to 269 atoms): 14 to 149 s each on 16 vCPUs (AMD EPYC).", "r²SCAN elastic band, in the DFT code, 2 runs (71 to 269 atoms): 40 to 283 s each on 32 vCPUs (AMD EPYC).", "r²SCAN single point, in the DFT code, 4 runs (71 to 269 atoms): 16 to 212 s each on 16 vCPUs (AMD EPYC).", "HSE06 single point, in the DFT code, 2 runs (71 atoms): 87 to 104 s each on 16 vCPUs (AMD EPYC, Intel Xeon).", "RPA+ single point on r²SCAN's orbitals, in the DFT code, 2 runs (71 atoms): 925 to 969 s each on 32 vCPUs (AMD EPYC).", "RPA+ single point on HSE06's orbitals, in the DFT code, 2 runs (71 atoms): 926 to 1,100 s each on 32 vCPUs (AMD EPYC).", "CCSD(T) within RPA+ single point on HSE06's orbitals, in the DFT code, 2 runs (71 atoms): 2,793 to 2,825 s each on 32 vCPUs (AMD EPYC)."]}